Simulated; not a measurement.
{"formula": "Fr2LiTlCl6", "space_group": "Fm-3m", "property": "effective masses", "method": {"name": "r²SCAN+rVV10 without spin–orbit coupling or phonons, as the bare bands' conductivity masses, averaged over each edge's carriers at 300 K", "program": "The DFT code and BoltzTraP2 26.3.1", "known_error": "In our tests against HSE06 with spin–orbit coupling, r²SCAN's mean masses were 8% off for the electrons of 12 semiconductors and 13% off for the holes of nine, which were mostly too light."}, "notes": ["The distance to the next band is the least at one k-point, among the states within 0.1 eV of the edge.", "Spin–orbit coupling on its heavy atoms can change the masses markedly.", "Spin–orbit coupling splits a degenerate valence top, and in our tests on nine cubic crystals made the holes' density-of-states mass 1.8 times lighter.", "The remaining notes are on the crystal's structure and ground state.", "Nearly all the compounds of Fr from which the hull is built are copies of like elements' compounds, so a missing competing phase is likelier than usual.", "The gap of a halide in r²SCAN+rVV10 is typically 25 to 35% too narrow, by our tests."], "structure": {"cell": {"a": 10.416}, "sites": [["Fr", "8c", 0.25, 0.25, 0.25], ["Li", "4a", 0, 0, 0], ["Tl", "4b", 0.5, 0.5, 0.5], ["Cl", "24e", 0.2499, 0, 0]], "relaxed_in": "r²SCAN+rVV10", "starting_structure": "a guess, made by putting other elements into another crystal's structure, with its cell estimated from like compounds, by learned potentials and a fit to DFT's volumes"}, "values": {"electron_mass_mₑ": 0.5, "electron_density_of_states_mass_mₑ": 0.48, "effective_density_of_conduction_states_at_300_K_per_cm3": 8.3e+18, "conduction_bottom_at": "Γ", "distance_to_the_next_conduction_band_eV": 4.59, "hole_mass_mₑ": 2.8, "hole_density_of_states_mass_mₑ": 10, "effective_density_of_valence_states_at_300_K_per_cm3": 7.9e+20, "valence_top_at": "Γ", "distance_to_the_next_valence_band_eV": 0.0}, "ground_state": {"method": "r²SCAN+rVV10", "program": "dft", "energy_above_hull_meV_per_atom": 0, "magnetic_order": "none"}, "notes_on_the_results": {"notes": ["Three bands meet at the valence top, to within 5 meV."]}, "run_times": {"this_property": ["r²SCAN+rVV10 single point with band energies, 3 runs (10 atoms, 3×3×3 k-mesh): from 10 s (bands at 1 k-point) to 17 s (bands at 16 k-points) on 4 vCPUs (Intel Xeon), summing to 41 s.", "r²SCAN+rVV10 single point with band energies, 4 runs (10 atoms, 3×3×3 k-mesh): from 9 s (bands at 84 k-points) to 35 s (bands at 320 k-points) on 16 vCPUs (Intel Xeon), summing to 99 s.", "BoltzTraP2, band interpolation and Boltzmann transport (10 atoms, 9 bands, 339 irreducible k-points): 10 s on 4 vCPUs (Intel Xeon).", "Together these used 30 vCPU-minutes."]}}